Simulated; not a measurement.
{"film": "amorphous In–Ga–Zn oxide (In:Ga:Zn = 5:1:6)", "defect": "an added H₂ molecule", "series": "H₂ molecules in amorphous In–Ga–Zn oxide (In:Ga:Zn = 5:1:6), from site to site", "method": "Plane-wave PAW DFT in our DFT code, at the one k-point (¼, ¼, ¼) and at the film's own fixed lattice. r²SCAN found the structures, with the middle of a smooth cutoff at 330 eV in the searches and then at 540 eV. HSE06, DD-PBE0 and HISS are single points at those structures, at 510 eV. DD-PBE0 has 1/ε∞ = 0.256 of exact exchange, by the film's calculated ε∞, and HISS is a double range-separated hybrid. An even number of electrons was relaxed without spin, and then tested for a lower magnetic state in r²SCAN, but in the hybrids only at saddles with a narrow gap. \"HSE06, relaxed\" is no single point, but has each structure converged again in HSE06. At each charge DFT relaxed starting structures about the site, and for a full shell that stayed there a learned potential proposed more. The lowest form at the site was taken, which needn't be the lowest in the cell. Where hops were searched, it then settled, step by step, into any lower minimum that it reaches with its electrons kept, either over less than 0.2 eV or, if that minimum is no hop away, by a way no higher than its lowest hop. Values are for the settled form unless they say otherwise. Only intact H₂ was searched, and a split pair may lie lower. Its turning is treated as a harmonic vibration, which is crude in a wide void. A hop moves an O or H by over 1.5 Å to another site, or changes what an H is bonded to. It keeps any trapped electrons at every minimum and saddle on its way, and in r²SCAN has a barrier back of at least 0.15 eV. Its barrier is r²SCAN's highest saddle over the start, with no zero-point energy or correction for images. Where it has several, those within 0.1 eV of that one were tested too, and some lower ones, as where its prefactor is large. Its rate adds the waiting time over any of them that lengthens the wait by a quarter or more in some method. An untested one may still be the slowest. A rate is along that one way, and counts no time in any minimum but the start. A hop's end may fall further. A single hop may be undone, so these aren't the activation energies of diffusion. Climbing-image nudged elastic bands (NEBs) ran towards the likeliest neighbouring minima. A saddle was sought at each hump, and any that converged was relaxed down both sides, until saddles, or NEBs with no hump, joined the two ends, or a few rounds had run. The lowest hops found are given, with each sort of end in turn. Rates are from harmonic transition-state theory with quantum modes and no thermal expansion, times Skodje and Truhlar's tunnelling factor for a parabolic barrier. A prefactor is one saddle's rate divided by exp(−barrier/kT), so it includes the zero-point energy, which the barrier leaves out. Every method's rate has r²SCAN's prefactor, in which any other mode within 15 cm⁻¹ of zero counts as 15. The modes are the whole cell's, at the lower cutoff. Structures and charges are r²SCAN's. In, Ga and Zn count as bonded to O within 2.65, 2.35 and 2.5 Å, and to H within 2.45, 2.2 and 2.25. A bond to O is broken or made if it passes that by 0.15 Å on both sides. Coordinates are in Å from the O, the vacant site, the H or the middle of two H.", "film's_making": "The film is modelled by 7 cubic, periodic and stoichiometric cells of 162 atoms, with no surface and no hydrogen of their own. A learned potential cooled each from a melt, at 10 K/ps from 1,900 to 700 K, at no pressure. 1 more of this film's cells was dropped for beginning to crystallise. r²SCAN relaxed the cells to zero pressure, though a cube keeps a shear stress of about 1 GPa, and aged them: it put a vacancy (neutral, and +2) or a proton at each O, or a hydride beside each metal atom, relaxed, undid that and relaxed again, and kept any form that was over 0.04 eV lower with no O–O or metal–metal bond. A wider search can still find lower ones. A sputtered or ALD film isn't made so, and its structure may differ.", "known_errors": "At 34 sites r²SCAN's search was repeated with twice the effort and another seed. Of their 50 lowest barriers, 37 stayed within 0.05 eV. The rest moved by a median of 24%, and three several-fold, mostly as the defect began in another form. At the full cutoff and with opposite finite differences, 12 hops' r²SCAN prefactors moved by 0.08 of a decade (root mean square; 20%), but the harmonic approximation itself wasn't tested. Converged again in cells eight times as large, in r²SCAN at the lower cutoff, 61 barriers moved by 0.10 eV (root mean square; 12% of their mean), and most where the defect rearranges the film widely. Nine more had saddles whose filled level lay over r²SCAN's conduction edge or within 0.3 eV of it, and at least four of those ionised. Even with their electrons kept at the defect, the nine fell by 25% on average (17% in HSE06 at those structures), and two by over 75%. At the same structures, 31 r²SCAN barriers differed in VASP by 0.05 eV (root mean square; 6%). Against the RPA at the same structures, 36 barriers of defects with H were on average 12% lower in r²SCAN, and 7 to 8% in HSE06 and DD-PBE0, while HISS's scattered by 12%. For 24 of bare vacancies, the root mean square difference was 5% in HSE06 and DD-PBE0, 10% in r²SCAN and 14% in HISS.", "lab_check": "We found no measured barrier or rate that is known to be this defect's, so these values are unchecked. Models of films' anneals and transistors' drift that were built on like calculations have missed their tests against measurements.", "cell": {"atoms": "In30 Ga6 Zn36 O90", "side_Å": 12.73, "film's_density_g/cm³": 6.14}, "site": "cell 7, site 109, an O that was chosen beside its cell's widest void", "charges": [{"charge": "0", "start": {"hydrogen_is": "one H on metal and a hydroxyl", "hydrogen": [{"nearest_O_Å": 2.552, "its_metals": "Zn at 1.68 Å (3 O), Zn at 1.77 Å (4 O)", "other_H_Å": 1.728, "Bader_charge_e": -0.46}, {"nearest_O_Å": 0.972, "next_O_Å": 2.47, "between_those_O_Å": 3.23, "nearest_O's_metals": "Zn at 2.02 Å (4 O), In at 2.12 Å (5 O), In at 2.37 Å (6 O)", "other_H_Å": 1.728, "Bader_charge_e": 0.59}]}, "search": "66 relaxations at neighbouring places, 39 NEBs and 41 saddles", "ionising": "It can give electrons to the conduction band, as it becomes two hydroxyls. In r²SCAN the lowest such way found has its top 1.41 eV over the start. That is only an upper bound, and has no rate, since the band lies well over its true edge at this k-point.", "hops": [{"hop": "the proton moves to another O", "saddles_on_the_way": 3, "places_move,_whichever_atoms_take_them,_by_Å": {"the hydroxyl's O": 2.91, "the proton": 3.37, "the hydride": 0.23}, "film's_change": {"furthest_move": "Zn by 1.15 Å", "move_over_0.5_Å": "1 Zn and 1 O", "bonds_broken": "1 In–O and 1 Zn–O", "bonds_made": "1 In–O and 1 Zn–O"}, "saddle": {"its_unstable_mode_moves_most": "H", "hydrogen": [{"nearest_O_Å": 2.851, "its_metals": "Zn at 1.67 Å (3 O), Zn at 1.69 Å (3 O)", "other_H_Å": 4.019, "Bader_charge_e": -0.42}, {"nearest_O_Å": 1.199, "next_O_Å": 1.25, "between_those_O_Å": 2.41, "nearest_O's_metals": "Zn at 1.94 Å (5 O), In at 2.12 Å (5 O), In at 2.23 Å (6 O)", "other_H_Å": 4.019, "Bader_charge_e": 0.6}], "atoms_within_3.5_Å_of_the_moving_H_xyz": "H 0.00 0.00 0.00; O 0.73 -0.53 0.79; O -0.70 0.13 -1.03; In 1.13 -1.44 -1.21; Zn -1.29 1.84 -0.38; Zn -0.55 -1.76 1.58; O 0.58 2.38 -0.30; O -0.52 -2.55 -0.44; In -2.23 -1.24 -0.92; O 2.49 0.05 -1.79; O -2.70 -1.01 1.13; In 2.44 -0.48 2.05; O -2.15 1.99 1.38; Zn -2.21 0.31 2.54; Ga 1.52 2.86 1.16", "imaginary_wavenumber_cm⁻¹": 967}, "end": {"hydrogen_is": "one H on metal and a hydroxyl", "hydrogen": [{"nearest_O_Å": 2.529, "its_metals": "Zn at 1.65 Å (3 O), Zn at 1.68 Å (3 O)", "other_H_Å": 4.989, "Bader_charge_e": -0.41}, {"nearest_O_Å": 0.976, "next_O_Å": 2.01, "between_those_O_Å": 2.96, "nearest_O's_metals": "Zn at 2.04 Å (5 O), In at 2.16 Å (5 O), In at 2.26 Å (6 O)", "other_H_Å": 4.989, "Bader_charge_e": 0.6}]}, "end_over_the_start_eV": {"r²SCAN": 0.07, "HSE06": 0.1, "DD-PBE0": 0.1, "HISS": 0.17, "HSE06, relaxed": 0.08}, "barrier_eV": {"r²SCAN": 0.69, "HSE06": 0.7, "DD-PBE0": 0.7, "HISS": 0.75, "HSE06, relaxed": 0.69}, "barrier's_range_across_methods": {"eV": 0.06, "percent_of_their_mean": 9}, "zero-point_change_eV": -0.07, "other_saddles_that_slow_it": [{"over_r²SCAN's_highest_eV": {"r²SCAN": -0.1, "HSE06": -0.12, "DD-PBE0": -0.12, "HISS": -0.17}, "imaginary_wavenumber_cm⁻¹": 101, "zero-point_change_eV": 0.04, "prefactor_THz": {"100 °C": 0.34, "250 °C": 0.45, "400 °C": 0.51}}], "rates": {"100 °C": {"prefactor_THz": 13.0, "log10_of_the_rate_per_second": {"r²SCAN": 3.3, "HSE06": 3.4, "DD-PBE0": 3.4, "HISS": 2.9, "HSE06, relaxed": 3.5}, "range_in_decades": 0.6, "H's_rate_over_D's": 2.0}, "250 °C": {"prefactor_THz": 4.8, "log10_of_the_rate_per_second": {"r²SCAN": 5.7, "HSE06": 5.7, "DD-PBE0": 5.7, "HISS": 5.4, "HSE06, relaxed": 5.8}, "range_in_decades": 0.4, "H's_rate_over_D's": 1.8}, "400 °C": {"prefactor_THz": 2.8, "log10_of_the_rate_per_second": {"r²SCAN": 7.0, "HSE06": 7.0, "DD-PBE0": 7.0, "HISS": 6.7, "HSE06, relaxed": 7.1}, "range_in_decades": 0.3, "H's_rate_over_D's": 1.6}}, "notes": ["Its rates, and H's over D's (in r²SCAN), count the other saddle given too, while the barrier and the prefactor beside them are those of r²SCAN's highest alone. A height over it is from single points at both saddles, as the search left them, with spin tested only at a narrow gap. Relaxed HSE06 takes HSE06's."]}, {"hop": "the proton moves to another O", "saddles_on_the_way": 2, "places_move,_whichever_atoms_take_them,_by_Å": {"the hydroxyl's O": 3.06, "the proton": 2.13, "the hydride": 0.32}, "film's_change": {"furthest_move": "O by 0.75 Å", "move_over_0.5_Å": "1 O"}, "saddle": {"its_unstable_mode_moves_most": "H", "hydrogen": [{"nearest_O_Å": 2.311, "its_metals": "Zn at 1.85 Å (3 O)", "other_H_Å": 0.898, "Bader_charge_e": -0.36}, {"nearest_O_Å": 1.416, "next_O_Å": 2.47, "between_those_O_Å": 3.0, "nearest_O's_metals": "Zn at 1.96 Å (4 O), In at 2.10 Å (5 O), In at 2.27 Å (6 O)", "other_H_Å": 0.898, "Bader_charge_e": 0.34}], "atoms_within_3.5_Å_of_the_moving_H_xyz": "H 0.00 0.00 0.00; H -0.64 0.54 -0.32; O 1.02 -0.91 0.38; O -0.33 1.06 2.21; Zn -1.27 -0.76 -2.07; Zn -0.78 2.33 -0.76; In 2.16 -0.60 -1.36; O -1.56 -2.11 -0.60; Zn 0.26 -2.68 0.02; O 0.53 -0.48 -2.73; In 1.44 -0.24 2.51; O 0.90 3.02 0.01; In -1.80 -0.25 2.74; O 2.46 1.55 -1.75", "imaginary_wavenumber_cm⁻¹": 448}, "end": {"hydrogen_is": "one H on metal and a hydroxyl", "hydrogen": [{"nearest_O_Å": 2.594, "its_metals": "Zn at 1.69 Å (3 O), Zn at 1.71 Å (3 O)", "other_H_Å": 1.672, "Bader_charge_e": -0.46}, {"nearest_O_Å": 0.983, "next_O_Å": 2.36, "between_those_O_Å": 2.99, "nearest_O's_metals": "Zn at 2.04 Å (4 O), In at 2.18 Å (5 O), In at 2.42 Å (6 O)", "other_H_Å": 1.672, "Bader_charge_e": 0.58}]}, "end_over_the_start_eV": {"r²SCAN": 0.5, "HSE06": 0.48, "DD-PBE0": 0.48, "HISS": 0.52}, "barrier_eV": {"r²SCAN": 1.07, "HSE06": 1.17, "DD-PBE0": 1.19, "HISS": 1.32, "HSE06, relaxed": 1.17}, "barrier's_range_across_methods": {"eV": 0.25, "percent_of_their_mean": 22}, "zero-point_change_eV": -0.11, "rates": {"100 °C": {"prefactor_THz": 55.0, "log10_of_the_rate_per_second": {"r²SCAN": -0.7, "HSE06": -2.1, "DD-PBE0": -2.3, "HISS": -4.1, "HSE06, relaxed": -2.1}, "range_in_decades": 3.4, "H's_rate_over_D's": 2.8}, "250 °C": {"prefactor_THz": 21.0, "log10_of_the_rate_per_second": {"r²SCAN": 3.0, "HSE06": 2.0, "DD-PBE0": 1.9, "HISS": 0.6, "HSE06, relaxed": 2.0}, "range_in_decades": 2.5, "H's_rate_over_D's": 2.1}, "400 °C": {"prefactor_THz": 13.0, "log10_of_the_rate_per_second": {"r²SCAN": 5.1, "HSE06": 4.3, "DD-PBE0": 4.2, "HISS": 3.2, "HSE06, relaxed": 4.3}, "range_in_decades": 1.9, "H's_rate_over_D's": 1.8}}, "notes": ["At the end, relaxing in HSE06 led to another structure, with a move of 0.6 Å, so that has no value."]}, {"hop": "from one H on metal and a hydroxyl to H₂", "saddles_on_the_way": 3, "H_moves_Å": [5.53, 4.83], "film's_change": {"furthest_move": "Zn by 0.84 Å", "move_over_0.5_Å": "1 Zn and 1 O", "bonds_made": "2 In–O and 1 Zn–O"}, "saddle": {"its_unstable_mode_moves_most": "H", "hydrogen": [{"nearest_O_Å": 1.98, "its_metals": "In at 2.40 Å (5 O)", "other_H_Å": 0.743, "Bader_charge_e": 0.0}, {"nearest_O_Å": 2.177, "its_metals": "In at 2.42 Å (5 O)", "other_H_Å": 0.743, "Bader_charge_e": -0.03}], "atoms_within_3.5_Å_of_the_moving_H_xyz": "H 0.00 0.00 0.00; H 0.60 0.28 0.34; O -1.69 -1.03 -0.04; Zn -1.51 -0.10 1.67; O 1.71 -1.38 -0.57; O -0.73 1.61 1.44; In 1.44 0.15 -1.92; O -0.54 0.91 -2.22; In -0.65 2.34 -0.54; In 0.01 -2.50 0.26; O 1.51 2.11 -0.85; O -0.31 -1.61 2.30; Ga 0.59 1.88 2.66; Zn 3.24 -0.79 0.45", "imaginary_wavenumber_cm⁻¹": 165}, "end": {"hydrogen_is": "H₂", "hydrogen": [{"nearest_O_Å": 2.155, "its_metals": "Zn at 2.19 Å (4 O)", "other_H_Å": 0.752, "Bader_charge_e": 0.06}, {"nearest_O_Å": 2.315, "its_metals": "Zn at 2.13 Å (4 O)", "other_H_Å": 0.752, "Bader_charge_e": -0.08}]}, "end_over_the_start_eV": {"r²SCAN": 1.3, "HSE06": 1.4, "DD-PBE0": 1.4, "HISS": 1.49, "HSE06, relaxed": 1.4}, "barrier_eV": {"r²SCAN": 2.21, "HSE06": 2.34, "DD-PBE0": 2.35, "HISS": 2.49, "HSE06, relaxed": 2.34}, "barrier's_range_across_methods": {"eV": 0.28, "percent_of_their_mean": 12}, "zero-point_change_eV": -0.03, "rates": {"100 °C": {"prefactor_THz": 3.4, "log10_of_the_rate_per_second": {"r²SCAN": -17.3, "HSE06": -19.1, "DD-PBE0": -19.2, "HISS": -21.1, "HSE06, relaxed": -19.0}, "range_in_decades": 3.8, "H's_rate_over_D's": 1.3}, "250 °C": {"prefactor_THz": 3.1, "log10_of_the_rate_per_second": {"r²SCAN": -8.8, "HSE06": -10.0, "DD-PBE0": -10.1, "HISS": -11.5, "HSE06, relaxed": -10.0}, "range_in_decades": 2.7, "H's_rate_over_D's": 1.2}, "400 °C": {"prefactor_THz": 3.1, "log10_of_the_rate_per_second": {"r²SCAN": -4.0, "HSE06": -5.0, "DD-PBE0": -5.1, "HISS": -6.1, "HSE06, relaxed": -5.0}, "range_in_decades": 2.1, "H's_rate_over_D's": 1.2}}}]}], "note_on_the_runs": "A run of rough relaxations has up to four, with the time of all and the steps of the longest.", "run_times": ["rough r²SCAN relaxations of a search, in our DFT code, 18 runs (164 atoms): 76 to 843 s each on 8 vCPUs (AMD EPYC).", "rough r²SCAN bands, with their saddles and descents, in our DFT code, 39 runs (164 atoms): 113 to 2,682 s each on 8 vCPUs (AMD EPYC).", "r²SCAN saddle search and single point, in our DFT code, 4 runs (164 atoms): 280 to 496 s each on 8 vCPUs (AMD EPYC).", "single points in HSE06, DD-PBE0, HISS, with the search for lower states, in our DFT code, 6 runs (164 atoms): 35 to 48 s each on one H200.", "HSE06 saddle search and single point, in our DFT code, 3 runs (164 atoms): 25 to 26 s each on one H200.", "r²SCAN relaxation and single point, in our DFT code, 3 runs (164 atoms): 239 to 262 s each on 8 vCPUs (AMD EPYC).", "HSE06 relaxation and single point, in our DFT code, 3 runs (164 atoms): 21 to 37 s each on one H200.", "the whole cell's rough r²SCAN force constants, by finite differences, in our DFT code, 4 runs (164 atoms): 163 to 205 s each on one H200.", "the whole cell's rough r²SCAN force constants, by finite differences, in our DFT code, 2 runs (164 atoms): 186 to 208 s each on one H100.", "single points in r²SCAN, HSE06, DD-PBE0, HISS, with the search for lower states, in our DFT code, 4 runs (164 atoms): 44 to 51 s each on one H100."]}